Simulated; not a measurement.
{"formula": "CmS2", "space_group": "P2_1/c", "property": "effective masses", "method": {"name": "r²SCAN without spin–orbit coupling or phonons, as the bare bands' conductivity masses, averaged over each edge's carriers at 300 K", "program": "The DFT code and BoltzTraP2 26.3.1", "known_error": "We have no test on magnets or on f bands, whose masses depend strongly on the functional."}, "notes": ["A carrier's mass is the harmonic mean over directions.", "The distance to the next band is the least at one k-point, among the states within 0.1 eV of the edge.", "The masses are averaged over magnetic domains.", "The moments are held in their order, which a real crystal may have lost at 300 K. Another order, even of nearly the same energy, can halve or double a heavy mass.", "In reality an actinide's 5f bands are much changed by spin–orbit coupling and by correlation, which are left out, so the figures for any edge that is made of them are only a rough guide.", "The remaining notes are on the crystal's structure and ground state.", "Nearly all the compounds of Cm from which the hull is built are copies of like elements' compounds, so a missing competing phase is likelier than usual.", "r²SCAN can choose the wrong magnetic order, or give one to a crystal that really has none."], "values": {"electron_mass_mₑ": 0.47, "electron_masses_by_direction_mₑ": {"along c": 0.4, "along b": 0.42, "along a": 0.67}, "electron_density_of_states_mass_mₑ": 0.48, "effective_density_of_conduction_states_at_300_K_per_cm3": 8.3e+18, "distance_to_the_next_conduction_band_of_its_spin_eV": 0.8, "hole_mass_mₑ": 0.46, "hole_masses_by_direction_mₑ": {"along c": 0.24, "along b": 0.47, "along a": 6.8}, "hole_density_of_states_mass_mₑ": 1.6, "effective_density_of_valence_states_at_300_K_per_cm3": 5.3e+19, "distance_to_the_next_valence_band_of_its_spin_eV": 0.0}, "structure": {"cell": {"a": 8.022, "b": 3.997, "c": 7.984, "beta": 90.03}, "sites": [["Cm", "4e", 0.2243, 0.2085, 0.3692], ["S", "4e", 0.132, 0.7364, 0.1256], ["S", "4e", 0.4968, 0.6568, 0.3915]], "relaxed_in": "r²SCAN", "starting_structure": "a guess, made by putting other elements into another crystal's structure, with its cell estimated from like compounds, by learned potentials and a fit to DFT's volumes"}, "ground_state": {"method": "r²SCAN", "program": "dft", "energy_above_hull_meV_per_atom": 2, "magnetic_order": "antiferromagnetic"}, "notes_on_the_results": {"notes": ["The magnetic cell is twice as large as the crystal's primitive cell. That folds the bands, so the next band can be the same one, brought from another wavevector.", "The remaining notes are on the crystal's structure and ground state.", "At its size, the gap in r²SCAN is typically 20 to 40% too narrow, by our tests, and can be under half the real one."]}, "run_times": {"this_property": ["r²SCAN single point with band energies, 8 runs (24 atoms, 96 k-points, spin-polarised): from 1.9 min (bands at 262 k-points) to 4.3 min (bands at 295 k-points) on 16 vCPUs, summing to 25 min.", "BoltzTraP2, band interpolation and Boltzmann transport (24 atoms, 6 bands, 747 irreducible k-points): 22 s on 4 vCPUs (AMD EPYC).", "Together these used 6.8 vCPU-hours."]}}